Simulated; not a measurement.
{"formula": "Sc3MgPd4", "space_group": "R-3m", "property": "plasma frequency and Fermi velocity", "method": {"name": "r²SCAN", "program": "The DFT code and BoltzTraP2 26.3.1", "known_error": "In our tests on 28 metals, its plasma frequencies missed the measured ones by 13% in the median and were mostly too high, most of all in the magnets Fe and FeSn, at 1.7 and 2.6 times the measured."}, "notes": ["BoltzTraP2 interpolated the bands from 396 irreducible k-points. The sums over the Fermi surface are at 300 K, without spin–orbit coupling. The plasma frequency is Drude's, unscreened. All electrons are taken to have one mean free path λ, which isn't calculated. Correlations that make electrons heavier are left out."], "values": {"plasma_frequency_eV": 5.63, "rms_fermi_velocity_1e5_m_per_s": 6.11, "resistivity_times_mean_free_path_1e-16_ohm_m2": 9.9, "lowest_plasma_frequency_eV": 5.62, "highest_plasma_frequency_eV": 5.65, "resistivity_times_mean_free_path_along_best_axis_1e-16_ohm_m2": 9.88, "resistivity_times_mean_free_path_along_worst_axis_1e-16_ohm_m2": 9.94}, "structure": {"cell": {"a": 4.619, "c": 22.581}, "sites": [["Sc", "3a", 0, 0, 0], ["Sc", "6c", 0, 0, 0.2466], ["Mg", "3b", 0, 0, 0.5], ["Pd", "6c", 0, 0, 0.1228], ["Pd", "6c", 0, 0, 0.373]], "relaxed_in": "r²SCAN", "starting_structure": "a guess, made by putting other elements into another crystal's structure, and relaxing or resizing it with learned potentials"}, "ground_state": {"method": "r²SCAN", "program": "dft", "energy_above_hull_meV_per_atom": 0, "magnetic_order": "none"}, "notes_on_the_results": {"notes": ["The plasma frequency is 5.62 eV in the ab plane and 5.65 along c, with a root mean square of 5.63. On their own k-mesh, these sums have 0.57 states per eV and atom at the Fermi level.", "The resistivity times λ is 9.88 × 10⁻¹⁶ Ω m² in the ab plane and 9.94 along c, with a harmonic mean of 9.90."]}, "run_times": {"this_property": ["r²SCAN single point with band energies, 2 runs (8 atoms, 392 k-points): 14 s (bands at 58 k-points) and 23 s (bands at 144 k-points) on 4 vCPUs (AMD EPYC).", "r²SCAN single point with band energies, 3 runs (8 atoms, 392 k-points): from 12 s (bands at 396 k-points) to 25 s (bands at 320 k-points) on 16 vCPUs, summing to 50 s.", "BoltzTraP2, band interpolation and Boltzmann transport, 3 runs (8 atoms, 5 bands): from 6 s (58 irreducible k-points) to 8 s (396 irreducible k-points) on 4 vCPUs (AMD EPYC), summing to 21 s.", "Together these used 17 vCPU-minutes."]}}